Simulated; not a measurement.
{"series": "O replaced by 2 F, on a rearranged form of bare β-Ga₂O₃(010)", "what_changes": "the coverage", "about": "These values are gathered from the members' own records, and the series may have further members that aren't given here. A pair of members is compared in the methods that have both. The methods disagree on it if two put it in opposite orders, each by more than any stated margin, and it's otherwise too close to tell if one is within that margin. Signs are counted likewise. A percentage is null where the mean size is within the margin. Agreement between methods doesn't show that they're right.", "quantities": [{"quantity": "the mean energy of O(surface) + 2 HF(g) → 2 F(surface) + H₂O(g), in eV", "methods_and_checks": ["r²SCAN+rVV10, on the lowest structures that a search on learned potentials and DFT's relaxations found. A mean or a change counts from the starting surface. RPBE, rev-vdW-DF2 and HSE06 are single points on the r²SCAN+rVV10 structures and lattice, and of those only rev-vdW-DF2 has dispersion. The cell keeps the untreated lattice, so a modified layer can be strained. Energies have no zero-point, thermal or spin–orbit terms, and none is a barrier. These values haven't been checked against measurements. The starting surface is a rearranged form, which a search with nothing added found below the surface as it was first made."], "members": [{"member": "0.7 per nm², or 1/2 for each (1×1) cell of the unreconstructed face", "note": "Back bonds broken in the cell, besides those of the atoms that were exchanged: 2. Added atoms that lie beneath a neighbour: 0.", "r²SCAN+rVV10": -2.51, "RPBE": -1.62, "rev-vdW-DF2": -2.02, "HSE06": -2.22}, {"member": "2.9 per nm², or 2 for each (1×1) cell of the unreconstructed face", "note": "Back bonds broken in the cell, besides those of the atoms that were exchanged: 18. Added atoms that lie beneath a neighbour: 0. Atoms other than H, N, O, S and halogens that lie over 1.2 Å from the starting places that they best match: 10 Ga (up to 5.0 Å). With so many moved, another matching of the atoms could give far fewer broken and new bonds. New bonds among the surface's own atoms: 22 Ga–O. These changes count from the rearranged start. Of the back bonds of the surface as it was first made it breaks fewer (12), so some may only undo that rearrangement.", "r²SCAN+rVV10": -2.51, "RPBE": -1.1, "rev-vdW-DF2": -1.87, "HSE06": -1.95}, {"member": "5.1 per nm², or 7/2 for each (1×1) cell of the unreconstructed face", "note": "Back bonds broken in the cell, besides those of the atoms that were exchanged: 15. Added atoms that lie beneath a neighbour: 0. Atoms other than H, N, O, S and halogens that lie over 1.2 Å from the starting places that they best match: 10 Ga (up to 5.1 Å). With so many moved, another matching of the atoms could give far fewer broken and new bonds. New bonds among the surface's own atoms: 18 Ga–O. These changes count from the rearranged start. Of the back bonds of the surface as it was first made it breaks fewer (8), so some may only undo that rearrangement.", "r²SCAN+rVV10": -2.33, "RPBE": -1.32, "rev-vdW-DF2": -1.83, "HSE06": -1.92}, {"member": "7.3 per nm², or 5 for each (1×1) cell of the unreconstructed face", "note": "Back bonds broken in the cell, besides those of the atoms that were exchanged: 10. Added atoms that lie beneath a neighbour: 0. Atoms other than H, N, O, S and halogens that lie over 1.2 Å from the starting places that they best match: 10 Ga (up to 4.7 Å). With so many moved, another matching of the atoms could give far fewer broken and new bonds. New bonds among the surface's own atoms: 14 Ga–O. These changes count from the rearranged start. Of the back bonds of the surface as it was first made it breaks fewer (5), so some may only undo that rearrangement.", "r²SCAN+rVV10": -2.09, "RPBE": -1.32, "rev-vdW-DF2": -1.67, "HSE06": -1.77}, {"member": "10.2 per nm², or 7 for each (1×1) cell of the unreconstructed face", "note": "Back bonds broken in the cell, besides those of the atoms that were exchanged: 7. Added atoms that lie beneath a neighbour: 2. Atoms other than H, N, O, S and halogens that lie over 1.2 Å from the starting places that they best match: 10 Ga (up to 4.7 Å). With so many moved, another matching of the atoms could give far fewer broken and new bonds. New bonds among the surface's own atoms: 12 Ga–O. These changes count from the rearranged start. Of the back bonds of the surface as it was first made it breaks fewer (4), so some may only undo that rearrangement.", "r²SCAN+rVV10": -1.71, "RPBE": -1.09, "rev-vdW-DF2": -1.36, "HSE06": -1.43}], "agreement": {"margin": 0.03, "all methods": {"on_each_member's_sign": {"agree": 5, "disagree": 0}, "on_each_pair's_order": {"agree": 5, "disagree": 2, "too_close_to_tell": 3}}, "RPBE against r²SCAN+rVV10": {"on_each_member's_sign": {"agree": 5, "disagree": 0}, "on_each_pair's_order": {"agree": 5, "disagree": 2, "too_close_to_tell": 3}, "mean_difference": 0.94, "mean_absolute_difference_as_percent_of_the_mean_size": 42.2, "mean_absolute_difference_in_changes_between_members_as_percent_of_their_mean_size": 90.1}, "rev-vdW-DF2 against r²SCAN+rVV10": {"on_each_member's_sign": {"agree": 5, "disagree": 0}, "on_each_pair's_order": {"agree": 9, "disagree": 0, "too_close_to_tell": 1}, "mean_difference": 0.48, "mean_absolute_difference_as_percent_of_the_mean_size": 21.5, "mean_absolute_difference_in_changes_between_members_as_percent_of_their_mean_size": 32.7}, "HSE06 against r²SCAN+rVV10": {"on_each_member's_sign": {"agree": 5, "disagree": 0}, "on_each_pair's_order": {"agree": 8, "disagree": 0, "too_close_to_tell": 2}, "mean_difference": 0.372, "mean_absolute_difference_as_percent_of_the_mean_size": 16.7, "mean_absolute_difference_in_changes_between_members_as_percent_of_their_mean_size": 33.7}}}, {"quantity": "the rise of the vacuum level over the slab's inside, in eV", "methods_and_checks": ["r²SCAN+rVV10, on the lowest structures that a search on learned potentials and DFT's relaxations found. A mean or a change counts from the starting surface. RPBE, rev-vdW-DF2 and HSE06 are single points on the r²SCAN+rVV10 structures and lattice, and of those only rev-vdW-DF2 has dispersion. The cell keeps the untreated lattice, so a modified layer can be strained. Energies have no zero-point, thermal or spin–orbit terms, and none is a barrier. These values haven't been checked against measurements. The starting surface is a rearranged form, which a search with nothing added found below the surface as it was first made. A rebuilt layer's shift of levels depends on the structure that its search ended in, which all the methods share. In 76 such layers a second search moved it by a mean 22% (0.24 eV) in r²SCAN+rVV10, and by up to 2 eV, with a change of sign. It moved 78 plain overlayers' shifts by a mean 4%, and seven of those by 0.05 to 0.5 eV."], "members": [{"member": "0.7 per nm², or 1/2 for each (1×1) cell of the unreconstructed face", "r²SCAN+rVV10": -0.41, "RPBE": -0.39, "rev-vdW-DF2": -0.38, "HSE06": -0.43}, {"member": "2.9 per nm², or 2 for each (1×1) cell of the unreconstructed face", "r²SCAN+rVV10": -0.91, "RPBE": -0.86, "rev-vdW-DF2": -0.83, "HSE06": -0.95}, {"member": "5.1 per nm², or 7/2 for each (1×1) cell of the unreconstructed face", "r²SCAN+rVV10": 0.11, "RPBE": 0.11, "rev-vdW-DF2": 0.12, "HSE06": 0.14}, {"member": "7.3 per nm², or 5 for each (1×1) cell of the unreconstructed face", "r²SCAN+rVV10": 0.72, "RPBE": 0.72, "rev-vdW-DF2": 0.71, "HSE06": 0.79}, {"member": "10.2 per nm², or 7 for each (1×1) cell of the unreconstructed face", "r²SCAN+rVV10": 0.82, "RPBE": 0.82, "rev-vdW-DF2": 0.81, "HSE06": 0.89}], "agreement": {"margin": 0.03, "all methods": {"on_each_member's_sign": {"agree": 5, "disagree": 0}, "on_each_pair's_order": {"agree": 10, "disagree": 0}}, "RPBE against r²SCAN+rVV10": {"on_each_member's_sign": {"agree": 5, "disagree": 0}, "on_each_pair's_order": {"agree": 10, "disagree": 0}, "mean_difference": 0.014, "mean_absolute_difference_as_percent_of_the_mean_size": 2.4, "mean_absolute_difference_in_changes_between_members_as_percent_of_their_mean_size": 2.6}, "rev-vdW-DF2 against r²SCAN+rVV10": {"on_each_member's_sign": {"agree": 5, "disagree": 0}, "on_each_pair's_order": {"agree": 10, "disagree": 0}, "mean_difference": 0.02, "mean_absolute_difference_as_percent_of_the_mean_size": 4.7, "mean_absolute_difference_in_changes_between_members_as_percent_of_their_mean_size": 4.8}, "HSE06 against r²SCAN+rVV10": {"on_each_member's_sign": {"agree": 5, "disagree": 0}, "on_each_pair's_order": {"agree": 10, "disagree": 0}, "mean_difference": 0.022, "mean_absolute_difference_as_percent_of_the_mean_size": 7.7, "mean_absolute_difference_in_changes_between_members_as_percent_of_their_mean_size": 6.8}}}, {"quantity": "the mean energy of O(surface) + 2 HF(g) → 2 F(surface) + H₂O(g), with the RPA, in eV", "methods_and_checks": ["r²SCAN+rVV10, as for the other mean energy. The RPA is exact exchange and the random-phase approximation's correlation on PBEsol's orbitals, in the DFT code, as single points without spin on the r²SCAN+rVV10 structures, and rSE adds renormalised single excitations. The slabs have one shifted k-point, or 2×2 where that needed a large correction, and 10 Å or more of vacuum, and the response a cutoff of 200 eV, with the DFT code's own corrections for the mesh and that cutoff. A 2×2 mesh moved three such energies by at most 2%, and six with large corrections by 1 to 22% (about 0.02 eV at most). 400 eV moved three on Si(100) by about 1%. These values haven't been checked against measurements."], "members": [{"member": "0.7 per nm², or 1/2 for each (1×1) cell of the unreconstructed face", "r²SCAN+rVV10": -2.51, "RPA": -2.25, "RPA+rSE": -2.31}, {"member": "2.9 per nm², or 2 for each (1×1) cell of the unreconstructed face", "r²SCAN+rVV10": -2.51, "RPA": -2.15, "RPA+rSE": -2.4}, {"member": "5.1 per nm², or 7/2 for each (1×1) cell of the unreconstructed face", "r²SCAN+rVV10": -2.33, "RPA": -2.03, "RPA+rSE": -2.21}, {"member": "7.3 per nm², or 5 for each (1×1) cell of the unreconstructed face", "r²SCAN+rVV10": -2.09, "RPA": -1.83, "RPA+rSE": -1.99}, {"member": "10.2 per nm², or 7 for each (1×1) cell of the unreconstructed face", "r²SCAN+rVV10": -1.71, "RPA": -1.45, "RPA+rSE": -1.63}], "agreement": {"margin": 0.03, "all methods": {"on_each_member's_sign": {"agree": 5, "disagree": 0}, "on_each_pair's_order": {"agree": 9, "disagree": 1}}, "RPA against r²SCAN+rVV10": {"on_each_member's_sign": {"agree": 5, "disagree": 0}, "on_each_pair's_order": {"agree": 9, "disagree": 0, "too_close_to_tell": 1}, "mean_difference": 0.288, "mean_absolute_difference_as_percent_of_the_mean_size": 12.9, "mean_absolute_difference_in_changes_between_members_as_percent_of_their_mean_size": 11.9}, "RPA+rSE against r²SCAN+rVV10": {"on_each_member's_sign": {"agree": 5, "disagree": 0}, "on_each_pair's_order": {"agree": 9, "disagree": 0, "too_close_to_tell": 1}, "mean_difference": 0.122, "mean_absolute_difference_as_percent_of_the_mean_size": 5.5, "mean_absolute_difference_in_changes_between_members_as_percent_of_their_mean_size": 12.9}}}, {"quantity": "the energy to take off GaF₃(g), in eV", "methods_and_checks": ["r²SCAN+rVV10. Each value is one local removal from the lowest structure that a search found, with ligands from within 5 Å. What stays behind was only relaxed, so a value is an upper bound, and can jump by several eV between members with the atom that was within reach and how well its hole heals. All the methods share those structures, so their agreement doesn't make such a jump a trend in etching. None has been checked against a measurement. RPBE, rev-vdW-DF2 and HSE06 are single points on the r²SCAN+rVV10 structures and lattice, and of those only rev-vdW-DF2 has dispersion. The cell keeps the untreated lattice, so a modified layer can be strained. Energies have no zero-point, thermal or spin–orbit terms, and none is a barrier."], "members": [{"member": "2.9 per nm², or 2 for each (1×1) cell of the unreconstructed face", "note": "Bonds cut: 4 Ga–O and 4 Ga–F. It had 2 of its 3 ligands, and took 1 from other atoms.", "r²SCAN+rVV10": 6.82, "RPBE": 3.94, "rev-vdW-DF2": 5.6, "HSE06": 5.7}, {"member": "5.1 per nm², or 7/2 for each (1×1) cell of the unreconstructed face", "note": "Bonds cut: 2 Ga–O and 5 Ga–F. It had 3 of its 3 ligands already.", "r²SCAN+rVV10": 5.07, "RPBE": 1.98, "rev-vdW-DF2": 3.89, "HSE06": 3.69}, {"member": "7.3 per nm², or 5 for each (1×1) cell of the unreconstructed face", "note": "Bonds cut: 1 Ga–O and 4 Ga–F. It had 3 of its 3 ligands, but by the net change it left 1 of those behind, and took 1 from other atoms.", "r²SCAN+rVV10": 3.83, "RPBE": 2.26, "rev-vdW-DF2": 3.16, "HSE06": 3.11}, {"member": "10.2 per nm², or 7 for each (1×1) cell of the unreconstructed face", "note": "Bonds cut: 4 Ga–F. It had 3 of its 3 ligands already.", "r²SCAN+rVV10": 2.9, "RPBE": 1.13, "rev-vdW-DF2": 2.2, "HSE06": 1.98}], "agreement": {"margin": 0.03, "all methods": {"on_each_member's_sign": {"agree": 4, "disagree": 0}, "on_each_pair's_order": {"agree": 5, "disagree": 1}}, "RPBE against r²SCAN+rVV10": {"on_each_member's_sign": {"agree": 4, "disagree": 0}, "on_each_pair's_order": {"agree": 5, "disagree": 1}, "mean_difference": -2.33, "mean_absolute_difference_as_percent_of_the_mean_size": 50.0, "mean_absolute_difference_in_changes_between_members_as_percent_of_their_mean_size": 43.6}, "rev-vdW-DF2 against r²SCAN+rVV10": {"on_each_member's_sign": {"agree": 4, "disagree": 0}, "on_each_pair's_order": {"agree": 6, "disagree": 0}, "mean_difference": -0.943, "mean_absolute_difference_as_percent_of_the_mean_size": 20.2, "mean_absolute_difference_in_changes_between_members_as_percent_of_their_mean_size": 16.4}, "HSE06 against r²SCAN+rVV10": {"on_each_member's_sign": {"agree": 4, "disagree": 0}, "on_each_pair's_order": {"agree": 6, "disagree": 0}, "mean_difference": -1.04, "mean_absolute_difference_as_percent_of_the_mean_size": 22.2, "mean_absolute_difference_in_changes_between_members_as_percent_of_their_mean_size": 16.8}}}]}